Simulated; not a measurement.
{"formula": "Cs3At2Br", "space_group": "P-3m1", "property": "effective masses", "method": {"name": "r²SCAN+rVV10 without spin–orbit coupling or phonons, as the bare bands' conductivity masses, averaged over each edge's carriers at 300 K", "program": "The DFT code and BoltzTraP2 26.3.1"}, "notes": ["A carrier's mass is the harmonic mean over directions.", "The distance to the next band is the least at one k-point, among the states within 0.1 eV of the edge.", "Spin–orbit coupling on its heavy atoms can change the masses markedly.", "Spin–orbit coupling splits a degenerate valence top, and can make the holes' density-of-states mass lighter.", "The remaining notes are on the crystal's structure and ground state.", "Nearly all the compounds of At from which the hull is built are copies of like elements' compounds, so a missing competing phase is likelier than usual.", "Spin–orbit coupling, left out unless a result names it, is strong in At. In our r²SCAN tests it raised four astatides' formation energies by 0.2 eV per At atom, lowered KAtF₄'s by as much, and narrowed the astatides' gaps by up to 0.9 eV.", "The gap in r²SCAN+rVV10 is typically 20 to 30% too narrow, by our tests.", "With spin–orbit coupling a gap in r²SCAN+rVV10 is usually too narrow, so it needn't be nearer the real one than the gap without."], "caution": "Some of these results are doubtful; see the notes after them.", "values": {"electron_mass_mₑ": 0.33, "electron_density_of_states_mass_mₑ": 0.32, "effective_density_of_conduction_states_at_300_K_per_cm3": 4.6e+18, "conduction_bottom_at": "Γ", "distance_to_the_next_conduction_band_eV": 1.22, "hole_mass_mₑ": 3.9, "hole_masses_by_direction_mₑ": {"in the ab plane": 2.8, "along c": 28}, "hole_density_of_states_mass_mₑ": 5.4, "effective_density_of_valence_states_at_300_K_per_cm3": 3.1e+20, "valence_top_at": "Γ", "distance_to_the_next_valence_band_eV": 0.0}, "structure": {"cell": {"a": 5.385, "c": 13.209}, "sites": [["Cs", "1a", 0, 0, 0], ["Cs", "2d", "1/3", "2/3", 0.3554], ["At", "2d", "1/3", "2/3", 0.8221], ["Br", "1b", 0, 0, 0.5]], "relaxed_in": "r²SCAN+rVV10", "starting_structure": "a guess, made by putting other elements into another crystal's structure, with its cell estimated from like compounds, by learned potentials and a fit to DFT's volumes"}, "ground_state": {"method": "r²SCAN+rVV10", "program": "dft", "energy_above_hull_meV_per_atom": 47, "magnetic_order": "none"}, "notes_on_the_results": {"notes": ["Two bands meet at the valence top, to within 5 meV."], "on_the_method": {"known_error": "We have no test on bands as narrow as its holes', whose masses depend strongly on the functional, and whose real carriers often hop as small polarons."}}, "run_times": {"this_property": ["r²SCAN+rVV10 single point with band energies, 3 runs (6 atoms, 36 k-points): from 27 s (bands at 22 k-points) to 43 s (bands at 73 k-points) on 4 vCPUs (Intel Xeon), summing to 98 s.", "r²SCAN+rVV10 single point with band energies, 3 runs (6 atoms, 36 k-points): from 18 s (bands at 111 k-points) to 28 s (bands at 320 k-points) on 16 vCPUs (Intel Xeon), summing to 67 s.", "BoltzTraP2, band interpolation and Boltzmann transport (6 atoms, 6 bands, 217 irreducible k-points): 10 s on 4 vCPUs (AMD EPYC).", "Together these used 25 vCPU-minutes."]}}